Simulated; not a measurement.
{"material": "P4₂/nmc HfO₂(001) on P2₁/c TaON(100)", "family": "junctions of semiconductors and insulators", "design": {"substrate": "TaON", "film": "HfO2 P4_2/nmc", "fit": 1}, "method": "One abrupt interface between two stoichiometric slabs in vacuum, at 0 K, with the film strained to the substrate. Indices are on the axes of each space group's standard setting. Each crystal was relaxed beforehand in r²SCAN+rVV10 in VASP. The learned potential PET-MAD ranked its faces and endings, and with D3 chose the arrangement, and but for magnetic metals and some other magnets set the film's thinning and inner displacements and each slab's far face, which DFT holds as they are. r²SCAN+rVV10 in our DFT code (PAW, 480 eV, dipole correction) relaxed up to 6 Å on each side of the interface, and the same atoms of each slab alone, for up to three pairs of endings. The values are those of the pair with the highest work of separation less the cost of its two cuts, which is the potential's less what the bare slabs gain in DFT. Band edges are those of the unstrained bulk crystals in HSE06, plus any spin–orbit shift from r²SCAN in VASP, lined up by the atoms' potentials in each slab's middle, and followed to the interface along any field there.", "check_against_measurements": {"summary": "The valence offsets were compared with published measurements on 103 pairs, whatever face was measured, and the conduction offsets on 40, many of them derived from measured gaps. They were 0.91 and 0.93 eV off (root mean square). Half of the valence offsets were within 0.38 eV, but 19 missed by over 1 eV, and the worst by 3.9 eV. Sorted afterwards, those with a face that is said to be made neutral by a partly filled plane, or with a warning of a field, did no better than predicting no change, and those with a gap of over 6 eV were about 1.2 eV off. The work and the dipole are unchecked. About a fifth of the library was added after this comparison: most of its magnets, ordered alloys and semimetals, every crystal of over 24 atoms, and those with Pr, Nd or a noble gas.", "properties": {"valence offset": {"bar": "missed, with a mean error in a change of 0.92 eV, against a bar of 0.35 and 1.76 for predicting no change", "least_change_taken_as_resolved": "0.95 eV"}, "conduction offset": {"bar": "missed, with a mean error in a change of 0.70 eV, against a bar of 0.35 and 1.42 for predicting no change", "least_change_taken_as_resolved": "0.95 eV"}}}, "warnings": ["Nothing tests how far the two crystals would react in time, or whether this interface could be grown. Other faces, endings or oxygen contents can give very different values."], "caution": "Some of these results are doubtful; see the notes after them.", "substrate": {"formula": "TaON", "space_group": "P2_1/c", "lattice_lengths_A": [4.957, 5.031, 5.174], "face": "(100)", "cells_in_the_ending": 1, "outer_planes_before_relaxing": "O₂, Ta₂ at 1.1 Å, N₂ at 1.9 Å, N₂ at 2.4 Å", "on_the_relaxed_bare_face": "each element's outermost atom lies at a depth of 0.0 Å for O, 1.1 Å for Ta and 1.7 Å for N", "hse06_gap_eV": 3.08, "r2scan_rvv10_gap_without_spin_orbit_coupling_eV": 2.31, "spin_orbit_coupling_included": true, "bare_ionisation_energy_eV": 7.83, "bare_electron_affinity_eV": 4.75}, "film": {"formula": "HfO2", "space_group": "P4_2/nmc", "lattice_lengths_A": [3.564, 3.564, 5.152], "face": "(001)", "cells_in_the_ending": 1, "outer_planes_before_relaxing": "O, Hf at 1.0 Å, O at 2.1 Å, O at 2.6 Å", "on_the_relaxed_bare_face": "each element's outermost atom lies at a depth of 0.0 Å for O and 0.9 Å for Hf", "note": "The lattice lengths are the unstrained crystal's, and the bare levels the strained film's.", "hse06_gap_eV": 6.3, "r2scan_rvv10_gap_without_spin_orbit_coupling_eV": 5.16, "spin_orbit_coupling_included": true, "bare_ionisation_energy_eV": 9.01, "bare_electron_affinity_eV": 2.7}, "fit": "2 cells of HfO₂(001) on 1 of TaON(100), with [1-10] along [010], in 26.0 Å² and 90 atoms; the film is strained by +2.6% and −0.2% in the plane and −0.3% along its normal", "values": {"valence_offset_eV": -1.79, "conduction_offset_eV": 1.44, "work_of_separation_J_per_m2": 3.26, "shortest_distance_across_A": 2.03, "interface_dipole_eV": -0.61, "alignment": "straddling (type I), with the lower conduction edge in TaON and the higher valence edge in TaON"}, "standard_errors": {}, "definitions": {"valence_offset_eV": "The film's valence edge less the substrate's.", "conduction_offset_eV": "The film's conduction edge less the substrate's.", "work_of_separation_J_per_m2": "The energy to part the interface into two relaxed slabs, with the film still strained.", "shortest_distance_across_A": "The shortest distance between an atom of the substrate and one of the film.", "interface_dipole_eV": "How far joining raises the film's levels against the substrate's, from where a common vacuum level puts them."}, "search": ["the learned potential PET-MAD, with D3's dispersion, relaxed 32 placings, and has a work of separation of 3.13 J/m² for this one", "TaON ends, before relaxing and in one cell of its face, in O₂, Ta₂ at 1.1 Å, N₂ at 1.9 Å, N₂ at 2.4 Å", "HfO₂ ends, before relaxing and in one cell of its face, in O, Hf at 1.0 Å, O at 2.1 Å, O at 2.6 Å"], "other_endings": [], "bonding": "shortest distance across 2.03 Å (O–Ta, the film's atom first); contacts within 1.17 times their covalent radii and 0.7 Å of both atoms' shortest: O–Ta 7.7 per nm² at 2.03–2.09 Å, Hf–O 7.7 per nm² at 2.03–2.05 Å", "structure": {"cell_A": [[5.031, 0.0, 0.0], [0.0, 5.174, 0.0], [0.0, 0.0, 50.4]], "symbols": "O O Ta Ta N N N N Ta Ta O O O O Ta Ta N N N N Ta Ta O O O O Ta Ta N N N N Ta Ta O O O O Ta Ta N N N N Ta Ta O O O Hf O O Hf O O Hf O O Hf O O Hf O O Hf O O Hf O O Hf O O Hf O O Hf O O Hf O O Hf O O Hf O O Hf O", "substrate_atoms": 48, "positions_from_the_learned_potential_A": [[1.17, 0.21, 6.7], [1.35, 2.8, 6.7], [0.36, 3.99, 7.85], [2.16, 1.4, 7.84], [3.77, 0.17, 8.43], [3.78, 2.76, 8.44], [1.29, 0.06, 9.19], [1.22, 2.64, 9.19], [4.75, 1.4, 9.8], [2.79, 3.99, 9.8], [4.15, 4.88, 10.93], [3.4, 2.29, 10.93], [0.86, 1.37, 11.58], [1.66, 3.96, 11.58], [0.22, 4.83, 12.69], [2.29, 2.24, 12.69], [3.74, 1.0, 13.42], [3.81, 3.58, 13.42], [1.29, 0.89, 13.98], [1.23, 3.47, 13.98], [4.81, 2.23, 14.71], [2.74, 4.81, 14.71], [4.17, 0.5, 15.83], [3.38, 3.08, 15.83], [0.86, 2.21, 16.45], [1.65, 4.8, 16.45], [0.22, 0.48, 17.57], [2.29, 3.06, 17.57], [3.74, 1.82, 18.3], [3.81, 4.41, 18.3], [1.29, 1.71, 18.86], [1.23, 4.3, 18.86], [4.81, 3.05, 19.6], [2.74, 0.46, 19.6], [4.16, 1.34, 20.72], [3.39, 3.92, 20.71], [0.87, 3.01, 21.33], [1.64, 0.43, 21.33], [0.22, 1.29, 22.46], [2.29, 3.88, 22.46], [3.75, 2.66, 23.2], [3.81, 0.07, 23.2], [1.28, 2.51, 23.73], [1.24, 5.09, 23.74], [4.81, 3.88, 24.49], [2.73, 1.29, 24.49], [4.09, 2.22, 25.62], [3.53, 4.84, 25.65], [1.1, 0.57, 43.7], [2.36, 4.45, 42.78], [3.62, 0.56, 41.87], [1.1, 0.57, 41.1], [2.34, 1.88, 40.15], [3.62, 0.6, 39.17], [1.11, 0.61, 38.55], [2.35, 4.47, 37.55], [3.61, 0.59, 36.53], [1.1, 0.59, 36.0], [2.35, 1.89, 34.98], [3.61, 0.6, 33.96], [1.1, 0.6, 33.44], [2.35, 4.47, 32.41], [3.63, 0.58, 31.3], [1.15, 0.43, 30.94], [2.3, 1.86, 29.97], [3.63, 0.91, 28.63], [1.06, 0.72, 28.52], [2.32, 4.74, 27.32], [1.69, 1.27, 26.22], [3.62, 3.15, 43.7], [4.87, 1.86, 42.78], [1.11, 3.15, 41.87], [3.62, 3.16, 41.1], [4.86, 4.46, 40.15], [1.11, 3.19, 39.17], [3.62, 3.19, 38.55], [4.87, 1.89, 37.55], [1.1, 3.18, 36.53], [3.61, 3.18, 36.0], [4.87, 4.47, 34.98], [1.1, 3.18, 33.96], [3.61, 3.18, 33.44], [4.87, 1.89, 32.41], [1.29, 2.97, 31.47], [3.78, 3.15, 30.77], [4.77, 4.64, 29.69], [1.27, 3.31, 28.82], [3.84, 3.58, 28.12], [0.14, 2.18, 27.34], [0.91, 3.79, 26.24]], "relaxed_positions_A": [[1.17, 0.21, 6.7], [1.35, 2.8, 6.7], [0.36, 3.99, 7.85], [2.16, 1.4, 7.84], [3.77, 0.17, 8.43], [3.78, 2.76, 8.44], [1.29, 0.06, 9.19], [1.22, 2.64, 9.19], [4.75, 1.4, 9.8], [2.79, 3.99, 9.8], [4.15, 4.88, 10.93], [3.4, 2.29, 10.93], [0.86, 1.37, 11.58], [1.66, 3.96, 11.58], [0.22, 4.83, 12.69], [2.29, 2.24, 12.69], [3.74, 1.0, 13.42], [3.81, 3.58, 13.42], [1.29, 0.89, 13.98], [1.23, 3.47, 13.98], [4.81, 2.23, 14.71], [2.74, 4.81, 14.71], [4.17, 0.5, 15.83], [3.38, 3.08, 15.83], [0.86, 2.21, 16.45], [1.65, 4.8, 16.45], [0.22, 0.48, 17.57], [2.29, 3.06, 17.57], [3.74, 1.82, 18.3], [3.81, 4.41, 18.3], [1.29, 1.71, 18.86], [1.23, 4.3, 18.86], [4.81, 3.05, 19.6], [2.74, 0.46, 19.6], [4.16, 1.33, 20.72], [3.39, 3.91, 20.72], [0.87, 3.02, 21.33], [1.64, 0.44, 21.34], [0.22, 1.29, 22.46], [2.29, 3.88, 22.46], [3.74, 2.65, 23.2], [3.81, 0.06, 23.19], [1.28, 2.52, 23.74], [1.24, 5.11, 23.76], [4.82, 3.88, 24.48], [2.73, 1.3, 24.48], [4.09, 2.2, 25.62], [3.52, 4.83, 25.65], [1.11, 0.57, 43.69], [2.37, 4.45, 42.76], [3.63, 0.57, 41.86], [1.11, 0.57, 41.09], [2.35, 1.88, 40.14], [3.63, 0.6, 39.16], [1.11, 0.61, 38.53], [2.36, 4.48, 37.54], [3.62, 0.59, 36.52], [1.1, 0.59, 35.99], [2.36, 1.89, 34.97], [3.62, 0.6, 33.95], [1.1, 0.6, 33.42], [2.36, 4.48, 32.4], [3.64, 0.58, 31.29], [1.15, 0.43, 30.93], [2.31, 1.87, 29.96], [3.62, 0.91, 28.62], [1.06, 0.72, 28.52], [2.32, 4.74, 27.31], [1.7, 1.28, 26.23], [3.63, 3.16, 43.69], [4.88, 1.86, 42.76], [1.11, 3.15, 41.86], [3.63, 3.16, 41.09], [4.86, 4.47, 40.14], [1.11, 3.19, 39.16], [3.63, 3.2, 38.53], [4.87, 1.89, 37.54], [1.1, 3.18, 36.52], [3.62, 3.18, 35.99], [4.87, 4.48, 34.97], [1.11, 3.19, 33.95], [3.62, 3.19, 33.42], [4.87, 1.89, 32.4], [1.3, 2.97, 31.47], [3.79, 3.15, 30.78], [4.77, 4.64, 29.67], [1.28, 3.32, 28.82], [3.83, 3.58, 28.12], [0.14, 2.18, 27.33], [0.89, 3.81, 26.25]], "largest_force_eV_per_A": 0.031}, "notes_on_the_results": {"warnings": ["The joined cell has rearranged, moving an atom of O in HfO₂ by 2.0 Å, and another search could end elsewhere."]}, "run_times": ["structure search with the learned potential PET-MAD and D3 (90 atoms): 227 s on 16 vCPUs (AMD EPYC).", "r²SCAN+rVV10 potentials and edges of a bulk crystal in our DFT code, 2 runs (6 to 12 atoms): 4 to 6 s each on 16 vCPUs (AMD EPYC).", "HSE06 band edges of a bulk crystal in our DFT code, 2 runs (6 to 12 atoms): 7 to 8 s each on 16 vCPUs (AMD EPYC).", "r²SCAN+rVV10 relaxation of a slab in our DFT code, 3 runs (42 to 90 atoms): 56 to 262 s each on 16 vCPUs (AMD EPYC, Intel Xeon).", "r²SCAN+rVV10 single point of a slab in our DFT code, 3 runs (42 to 90 atoms): 26 to 56 s each on 16 vCPUs (AMD EPYC)."]}